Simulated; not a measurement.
{"formula": "Ba3Au2Al9", "space_group": "Immm", "property": "Bader charges", "method": {"name": "r²SCAN, with Bader's analysis of the density", "program": "our DFT code", "known_error": "In our tests on over 100 crystals, our DFT code's and VASP's mean charges of an element differed by 0.01 e in the median, and by about 0.3 e at most, in perchlorates, where our DFT code's match a calculation with all the electrons."}, "notes": ["Sites are numbered by element in the order of the structure's list, and are given only where an element's atoms differ by 0.05 e or more.", "A Bader charge is not an oxidation state: in a salt it's usually smaller, and in an alloy it also counts how the atoms share the space.", "Our own script averages the atoms' charges, and gives any maximum of the density on a bond between two like atoms of a non-metal or metalloid to those atoms.", "Electrons between the atoms, as in an electride, count as an atom's unless the density has a maximum there.", "The values leave out spin–orbit coupling."], "caution": "The crystal's structure or ground state is in some doubt; see the notes after the results.", "values": {"mean_charges_e": {"Ba": 1.12, "Au": -3.06, "Al": 0.31}, "charges_of_unlike_sites_e": {"Ba1": 1.23, "Ba2": 1.06, "Al1": -0.4, "Al2": 0.69, "Al3": 0.1}, "mean_basin_volumes_Å3": {"Ba": 28.9, "Au": 37.6, "Al": 19.9}}, "structure": {"cell": {"a": 4.413, "b": 12.008, "c": 12.854}, "sites": [["Ba", "2a", 0, 0, 0], ["Ba", "4i", 0, 0, 0.2972], ["Au", "4h", 0, 0.2241, 0.5], ["Al", "2d", 0.5, 0, 0.5], ["Al", "8l", 0, 0.302, 0.1083], ["Al", "8l", 0, 0.3095, 0.314]], "relaxed_in": "r²SCAN", "starting_structure": "a guess, made by putting other elements into a known structure and scaling its cell"}, "ground_state": {"method": "r²SCAN", "program": "our DFT code", "energy_above_hull_meV_per_atom": 104, "magnetic_order": "none"}, "notes_on_the_results": {"notes": ["The remaining notes are on the crystal's structure and ground state.", "The crystal's relaxation moved far from the starting structure."]}, "run_times": {"this_property": ["Our DFT code, r²SCAN single point with Bader charges (14 atoms, 288 k-points): 20 s on 16 vCPUs (AMD EPYC)."]}}